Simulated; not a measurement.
{"formula": "Sr2Cu6Zn3", "space_group": "R-3c", "property": "plasma frequency and Fermi velocity", "method": {"name": "r²SCAN", "program": "The DFT code and BoltzTraP2 26.3.1", "known_error": "In our tests on 28 metals, its plasma frequencies missed the measured ones by 13% in the median and were mostly too high, most of all in the magnets Fe and FeSn, at 1.7 and 2.6 times the measured."}, "notes": ["BoltzTraP2 interpolated the bands from 3281 irreducible k-points. The sums over the Fermi surface are at 300 K, without spin–orbit coupling. The plasma frequency is Drude's, unscreened. All electrons are taken to have one mean free path λ, which isn't calculated. Correlations that make electrons heavier are left out."], "structure": {"cell": {"a": 7.993, "c": 20.436}, "sites": [["Sr", "12c", 0, 0, 0.0937], ["Cu", "36f", 0.0139, 0.3703, 0.3509], ["Zn", "18e", 0.1945, 0, 0.25]], "relaxed_in": "r²SCAN", "starting_structure": "a guess, made by putting other elements into another crystal's structure, and relaxing or resizing it with learned potentials"}, "values": {"plasma_frequency_eV": 4.66, "rms_fermi_velocity_1e5_m_per_s": 5.99, "resistivity_times_mean_free_path_1e-16_ohm_m2": 14.3, "lowest_plasma_frequency_eV": 4.58, "highest_plasma_frequency_eV": 4.82, "resistivity_times_mean_free_path_along_best_axis_1e-16_ohm_m2": 13.6, "resistivity_times_mean_free_path_along_worst_axis_1e-16_ohm_m2": 14.7}, "ground_state": {"method": "r²SCAN", "program": "dft", "energy_above_hull_meV_per_atom": 59, "magnetic_order": "none"}, "notes_on_the_results": {"notes": ["The plasma frequency is 4.58 eV in the ab plane and 4.82 along c, with a root mean square of 4.66. On their own k-mesh, these sums have 0.40 states per eV and atom at the Fermi level.", "The resistivity times λ is 14.7 × 10⁻¹⁶ Ω m² in the ab plane and 13.6 along c, with a harmonic mean of 14.3."]}, "run_times": {"this_property": ["r²SCAN single point with band energies, 18 runs (22 atoms, 5×5×5 k-mesh): from 24 s (bands at 32 k-points) to 2.7 min (bands at 547 k-points) on 16 vCPUs (Intel Xeon), summing to 27 min.", "BoltzTraP2, band interpolation and Boltzmann transport, 5 runs (22 atoms): from 3 s (8 bands, 32 irreducible k-points) to 9 s (8 bands, 1,156 irreducible k-points) on 4 vCPUs (AMD EPYC), summing to 27 s.", "BoltzTraP2, band interpolation and Boltzmann transport (22 atoms, 8 bands, 3,281 irreducible k-points): 46 s on 32 vCPUs (Intel Xeon).", "Together these used 7.7 vCPU-hours."]}}